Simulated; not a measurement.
{"material": "Fm-3m Ca(100) on P-4m2 AlInAs₂(001) [zincblende (100)]", "family": "metals on semiconductors and insulators", "design": {"substrate": "AlInAs2", "film": "Ca", "fit": 1}, "method": "Our DFT code. r²SCAN+rVV10 with PAW at 480 eV and a dipole correction, on two stoichiometric slabs that meet at one interface, in vacuum. A metal's slab is about 12 Å thick, and another's about 18 to 22 Å, or less in the densest crystals. The learned potential PET-MAD, with D3, thins the strained film, relaxes each slab's far face, and searches the placings of a few stored endings. It moves a magnetic metal, and some other magnets, only as a whole, and those thin as a usual metal does. For up to three pairs of endings, DFT then relaxes up to 6 Å on each side of the interface, with the rest of the film rigid, and the same atoms of each slab alone. The values are those of the pair with the highest work of separation less the cost of its two cuts, which is the potential's less what the bare slabs gain in DFT. Band edges are the unstrained bulk crystals' in HSE06, plus spin–orbit shifts from r²SCAN in VASP where an element is as heavy as Cu (in a magnet, only with Se, Br, Te or I). They are lined up by the atoms' potentials in each slab's middle, and followed to the interface along any field there. Where a metal's carriers enter r²SCAN's own bands, they are read just behind the relaxed atoms. The crystals were relaxed once beforehand in VASP's r²SCAN+rVV10, and PET-MAD ranked their faces.", "check_against_measurements": {"summary": "The barriers were compared with published measurements on 249 pairs, whatever face was measured and with a pair's two barriers related by its measured gap, and were 0.45 eV off for electrons and 0.53 for holes (root mean square), with the largest misses on wide gaps. Their differences between two substrates under one metal beat predicting none, though for electrons only narrowly without the gaps of over 5 eV, but those between two metals on one substrate didn't: they were 0.44 eV off against 0.38, though 70% of those measured at 0.2 eV or more had the right sign. The works were compared with those of 62 pairs, mostly from liquid drops on ceramics or glass and then raised by 28% (the median by which the solid metals' calculated surface energies exceed their liquids' measured surface tensions), and were 0.76 J/m² too high on average, most of all on nitrides, SiC and diamond, and their differences were worse than predicting none (1.04 against 0.54 J/m²). The dipole is unchecked. Where two metals' barriers were calculated to differ by 0.65 eV or more, the measured difference was typically a third of that, so a ranking of metals is the calculation's, and may not hold in real contacts. The 25 electron barriers that were calculated at 0.6 eV or less, with 1.5 eV or more for holes, were 0.5 eV too low on average. About a fifth of the library was added after this comparison: most of its magnets, ordered alloys and semimetals, every crystal of over 24 atoms, and those with Pr, Nd or a noble gas. Eleven electron barriers with those metals, seven of them Cr's, were then 0.77 eV off, or 0.43 without Cr on BN, which was 2.2 eV too low. Three more were stopped unfinished.", "properties": {"electron barrier": {"bar": "missed, with an error in a change of substrate of 0.63 eV, against a bar of 0.40 and 1.31 for predicting no change", "least_change_taken_as_resolved": "0.65 eV"}, "hole barrier": {"bar": "missed, with an error in a change of substrate of 0.80 eV, against a bar of 0.40 and 1.71 for predicting no change", "least_change_taken_as_resolved": "0.8 eV"}}, "failed": {"a barrier's change between two metals on one substrate": "an error of 0.44 eV, against a bar of 0.40 and 0.38 for predicting no change", "work of separation": "an error in a change of 1.04 J/m², against a bar of 0.45 and 0.54 for predicting no change"}}, "known_limit": "Against measurements of liquid metals on crystals with a gap, this method's works of separation did worse than predicting no change. They are those of ideal, clean faces, and can be many times the measured ones, above all on diamond, SiC and nitrides.", "no_result": "In the learned potential PET-MAD the two crystals' atoms mix at once, so the search found no abrupt interface.", "run_times": ["r²SCAN+rVV10 potentials and edges of a bulk crystal in our DFT code (4 atoms): 4 s on 16 vCPUs (AMD EPYC).", "HSE06 band edges of a bulk crystal in our DFT code (4 atoms): 7 s on 16 vCPUs (AMD EPYC)."]}